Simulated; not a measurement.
{"formula": "Ta2Ru5Si", "space_group": "Pbam", "property": "orbital make-up of the electronic states", "method": {"name": "r²SCAN, with Löwdin's projections of the states", "program": "our DFT code", "known_error": "In our tests on 61 crystals, our DFT code and VASP agreed within 0.05 eV on a centre and 1 point on a share nine times in ten, but another choice of orbitals often changes a share by 10 to 60% of itself, and typically moves a centre by 0.1 eV, or by 0.3 for an early metal's d and 0.7 for a metal's p."}, "notes": ["Our DFT code projects the states on free atoms' orbitals, made orthogonal by Löwdin's method, and our own script averages over energy, so counts and shares are approximate.", "A shell's centre is the mean energy of the middle 80% of its filled states, over all its element's atoms, and its marks are the means around their 10% and 90% points. Its count includes its share of the bonds, so a formally empty shell has one too.", "Energies are from the Fermi level, and states are counted down to −12 eV, or −17 for Ta 5d and Si 3p. A shell may have gaps between its marks, so its centre is a mean and needn't be a level. Weight in a distant band can pull a mark far out, and the centre too.", "Densities of states are of both spins, and are converged to about 5%, except beside narrow peaks and in dips. Those at the Fermi level are averaged over about 0.1 eV, so beside a steep edge they take in its tail.", "The rest of the states lies in shells that aren't named, such as most elements' outer s, or in no orbital, as between the atoms. Most metals' empty p shells aren't projected on, so their neighbours' counts and shares take in part of that weight.", "These states are calculated without spin–orbit coupling, which would split Ta 5d."], "values": {"filled_shells": {"Ta 5d": {"electrons_per_atom": 3.7, "centre_eV": -3.31, "lower_mark_eV": -5.5, "upper_mark_eV": -1.0}, "Ru 4d": {"electrons_per_atom": 7.3, "centre_eV": -2.79, "lower_mark_eV": -5.2, "upper_mark_eV": -0.8}, "Si 3p": {"electrons_per_atom": 2.8, "centre_eV": -4.26, "lower_mark_eV": -6.3, "upper_mark_eV": -1.3}}, "states_at_the_fermi_level_per_eV_per_atom": 0.51, "mean_states_per_eV_per_atom_in_ranges_from_the_fermi_level": {"−1.5 to 0 eV": 0.97, "−0.3 to 0 eV": 0.53, "0 to 0.3 eV": 0.42, "0 to 1.5 eV": 0.38}, "shares_at_the_fermi_level_percent": {"Ru 4d": 77, "Ta 5d": 10, "Si 3p": 3, "the rest": 10}, "states_at_the_fermi_level_per_eV_per_atom_of_its_element": {"Ta 5d": 0.21, "Ru 4d": 0.63, "Si 3p": 0.13}}, "structure": {"cell": {"a": 5.351, "b": 10.355, "c": 4.122}, "sites": [["Ta", "4g", 0.1609, 0.1389, 0], ["Ru", "2b", 0, 0, 0.5], ["Ru", "4g", 0.1736, 0.3932, 0], ["Ru", "4h", 0.1037, 0.7378, 0.5], ["Si", "2d", 0, 0.5, 0.5]], "relaxed_in": "r²SCAN", "starting_structure": "a guess, made by putting other elements into another crystal's structure, and relaxing or resizing it with learned potentials"}, "ground_state": {"method": "r²SCAN", "program": "our DFT code", "energy_above_hull_meV_per_atom": 0, "magnetic_order": "none"}, "notes_on_the_results": {"notes": ["Within 1.5 eV of the Fermi level the density of states, per eV and atom and averaged over about 0.1 eV, is highest (1.33) at the lower end of that range. Within 1.5 eV of the Fermi level it is lowest (0.18) at +1.30 eV."]}, "run_times": {"this_property": ["Our DFT code, r²SCAN single point with density of states (16 atoms, 252 k-points, 1,344-point k-mesh for the density of states): 55 s on 16 vCPUs (AMD EPYC)."]}}